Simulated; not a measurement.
{"formula": "La2Si2O7", "space_group": "P1", "property": "dielectric response", "method": {"name": "r²SCAN perturbation theory, at 0 K", "program": "dft", "known_error": "In our tests against measurements, in r²SCAN, electronic permittivities of main-group and closed-shell compounds were typically 4% too high (65 crystals), and static ones under 20 were 4% off (85, mostly measured at room temperature)."}, "notes": ["The indices and the reflectance, at normal incidence, hold well below the gap and above the vibrations, and the polarisability is by Clausius and Mossotti's relation. A single permittivity is a mean over directions, and the single index and the reflectance follow from the mean electronic permittivity. The principal indices are listed lowest first, and the birefringence is their spread.", "Tensors have x along a and y in the plane of a and b, and a Born tensor is that of the atom at its site's listed position, with a row for each direction of the field. An element's sites are numbered in the structure's order.", "The listed frequencies are harmonic, at Γ and transverse, with each degenerate set given once. Stability away from Γ wasn't calculated.", "The static permittivity is for a cell that keeps its shape, so it leaves out any part from a piezoelectric strain.", "The remaining notes are on the crystal's structure and ground state.", "The gap in r²SCAN is typically 20 to 30% too narrow, by our tests."], "caution": "The crystal's structure or ground state is in some doubt; see the notes after the results.", "values": {"static_permittivity": 13.3, "electronic_permittivity": 3.42, "ionic_permittivity": 9.91, "refractive_index": 1.85, "principal_refractive_indices": [1.838, 1.841, 1.871], "birefringence": 0.033, "reflectance_below_the_gap": 0.089, "electronic_polarisability_Å3_per_formula_unit": 15.7, "static_permittivity_tensor": [[13.1, 0.7, 0.6], [0.7, 13.7, -1.4], [0.6, -1.4, 13.2]], "electronic_permittivity_tensor": [[3.48, -0.04, -0.03], [-0.04, 3.39, 0.01], [-0.03, 0.01, 3.4]], "born_charges_e": [{"site": "La1", "mean": 4.08, "tensor": [[4.24, -0.47, 0.03], [-0.44, 3.91, 0.12], [0.01, -0.02, 4.09]]}, {"site": "La2", "mean": 4.06, "tensor": [[4.38, -0.03, -0.2], [0.03, 3.86, -0.04], [-0.23, 0.04, 3.95]]}, {"site": "La3", "mean": 4.1, "tensor": [[3.61, 0.13, 0.16], [0.18, 4.3, 0.14], [0.22, 0.23, 4.39]]}, {"site": "La4", "mean": 4.17, "tensor": [[4.44, -0.39, -0.34], [-0.32, 4.01, -0.1], [-0.25, -0.18, 4.06]]}, {"site": "Si1", "mean": 3.16, "tensor": [[2.97, 0.03, 0.06], [-0.09, 3.32, 0.41], [-0.09, 0.39, 3.18]]}, {"site": "Si2", "mean": 3.36, "tensor": [[3.55, 0.19, -0.05], [0.03, 3.29, -0.18], [-0.17, -0.32, 3.24]]}, {"site": "Si3", "mean": 3.31, "tensor": [[3.47, 0.05, 0.17], [-0.02, 3.26, -0.07], [0.24, -0.08, 3.22]]}, {"site": "Si4", "mean": 3.32, "tensor": [[3.87, 0, -0.1], [-0.05, 3.34, -0.02], [-0.12, 0.23, 2.75]]}, {"site": "O1", "mean": -2.12, "tensor": [[-1.31, 0.22, 0.07], [0.3, -2.74, -0.51], [0.11, -0.51, -2.3]]}, {"site": "O2", "mean": -2.2, "tensor": [[-2.1, -0.15, 0.05], [-0.16, -1.96, 0.34], [0.05, 0.24, -2.53]]}, {"site": "O3", "mean": -2.06, "tensor": [[-2.05, 0.1, -0.11], [0.11, -1.87, 0.35], [-0.11, 0.41, -2.26]]}, {"site": "O4", "mean": -2.11, "tensor": [[-2.33, 0.2, -0.15], [0.22, -1.43, -0.4], [-0.11, -0.36, -2.58]]}, {"site": "O5", "mean": -2.16, "tensor": [[-2.01, -0.05, 0.38], [0, -2.04, -0.31], [0.42, -0.3, -2.42]]}, {"site": "O6", "mean": -2.13, "tensor": [[-2.67, 0.14, 0.3], [0.19, -2.29, 0.01], [0.28, 0.04, -1.42]]}, {"site": "O7", "mean": -2.01, "tensor": [[-1.36, 0.37, -0.16], [0.35, -2.46, 0.25], [-0.18, 0.22, -2.21]]}, {"site": "O8", "mean": -2.13, "tensor": [[-2.81, -0.31, 0.14], [-0.24, -2.19, 0.37], [0.14, 0.42, -1.39]]}, {"site": "O9", "mean": -2.04, "tensor": [[-2.42, -0.22, 0.23], [-0.23, -1.97, 0.56], [0.27, 0.51, -1.73]]}, {"site": "O10", "mean": -1.98, "tensor": [[-1.95, 0.57, -0.28], [0.52, -2.31, 0.34], [-0.3, 0.31, -1.69]]}, {"site": "O11", "mean": -2.09, "tensor": [[-2.68, -0.3, -0.04], [-0.28, -1.51, -0.46], [-0.03, -0.44, -2.09]]}, {"site": "O12", "mean": -2.24, "tensor": [[-2.72, -0.13, -0.21], [-0.19, -2.11, -0.06], [-0.15, -0.01, -1.89]]}, {"site": "O13", "mean": -2.18, "tensor": [[-1.99, 0.38, 0.25], [0.41, -2.27, -0.42], [0.24, -0.46, -2.29]]}, {"site": "O14", "mean": -2.12, "tensor": [[-2.14, -0.32, -0.19], [-0.34, -2.13, -0.32], [-0.24, -0.37, -2.1]]}], "infrared_active_frequencies_cm-1": [51, 71, 90, 102, 107, 121, 126, 140, 143, 160, 167, 175, 183, 189, 194, 206, 208, 212, 214, 220, 225, 236, 245, 247, 263, 273, 278, 282, 323, 330, 352, 363, 383, 398, 414, 423, 435, 460, 480, 482, 493, 509, 518, 524, 532, 539, 563, 659, 699, 814, 818, 832, 846, 880, 885, 897, 909, 933, 941, 947, 964, 982, 1002], "permittivity_that_each_adds": [0.49, 0.37, 0.04, 0.21, 0.44, 0.78, 0.04, 0.33, 0.12, 0.22, 0.33, 0.54, 1.3, 0.23, 0.31, 0.17, 0.33, 0.49, 0.2, 0.31, 0.16, 0.02, 0.11, 0.4, 0.18, 0.05, 0.04, 0.05, 0.04, 0.01, 0.01, 0.03, 0.0, 0.03, 0.11, 0.1, 0.15, 0.01, 0.08, 0.07, 0.07, 0.05, 0.0, 0.01, 0.03, 0.0, 0.01, 0.03, 0.05, 0.08, 0.1, 0.04, 0.1, 0.02, 0.07, 0.04, 0.02, 0.05, 0.02, 0.06, 0.09, 0.01, 0.05], "other_optical_frequencies_cm-1": [], "highest_polar_longitudinal_frequency_cm-1": 1060}, "measured": ["Measured on La2Si2O7 (phase not stated): refractive index 1.752 (at 589 nm, least principal value).", "Measured on La2Si2O7 (phase not stated): refractive index 1.762 (at 589 nm, greatest principal value)."], "structure": {"cell": {"a": 6.768, "b": 6.952, "c": 6.988, "alpha": 63.68, "beta": 88.03, "gamma": 88.82}, "sites": [["La", "1a", 0, 0, 0], ["La", "1a", 0.0624, 0.5271, 0.481], ["La", "1a", 0.3081, 0.003, 0.4921], ["La", "1a", 0.5745, 0.4412, 0.8538], ["Si", "1a", 0.1111, 0.4818, 0.9661], ["Si", "1a", 0.4614, 0.8725, 0.0539], ["Si", "1a", 0.5766, 0.4371, 0.3561], ["Si", "1a", 0.8082, 0.0183, 0.497], ["O", "1a", 0.0267, 0.6077, 0.0987], ["O", "1a", 0.2397, 0.6227, 0.7421], ["O", "1a", 0.2565, 0.2794, 0.0967], ["O", "1a", 0.3138, 0.9631, 0.857], ["O", "1a", 0.3205, 0.8202, 0.2652], ["O", "1a", 0.3667, 0.3552, 0.4779], ["O", "1a", 0.5556, 0.6257, 0.107], ["O", "1a", 0.6385, 0.0407, 0.01], ["O", "1a", 0.6437, 0.8488, 0.6441], ["O", "1a", 0.6755, 0.2317, 0.3233], ["O", "1a", 0.7085, 0.5079, 0.4982], ["O", "1a", 0.9316, 0.3906, 0.874], ["O", "1a", 0.9541, 0.9165, 0.3747], ["O", "1a", 0.9636, 0.1155, 0.6073]], "relaxed_in": "r²SCAN", "starting_structure": "a guess, made by putting other elements into another crystal's structure, and relaxing or resizing it with learned potentials"}, "ground_state": {"method": "r²SCAN", "program": "dft", "energy_above_hull_meV_per_atom": 18, "magnetic_order": "none"}, "notes_on_the_results": {"notes": ["Of the 9.91 that the ions add to the mean permittivity, 1.30 comes from the vibration at 183 cm⁻¹ (kinetic energy 64% O, 26% La and 11% Si). The lowest vibration that adds 0.1 or more is at 51 cm⁻¹ (82% La and 14% O), and adds 0.49. The polar vibrations' mean frequency, weighted by what each adds and taken over inverse squares, is 134 cm⁻¹.", "The lowest optical vibration's kinetic energy is 82% La and 14% O, and the highest one's 60% O and 40% Si.", "The remaining notes are on the crystal's structure and ground state.", "The crystal lies 18 meV per atom above another structure of this formula, in space group P4_1."]}, "run_times": {"this_property": ["r²SCAN DFPT Γ-point phonons, permittivity and Born charges with their ground state (22 atoms, 36 k-points, further k-points of its own for the field's response): 75 s on 16 vCPUs (AMD EPYC)."]}}